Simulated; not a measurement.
{"formula": "CuSc6Br10", "space_group": "P-1", "property": "plasma frequency and Fermi velocity", "method": {"name": "r²SCAN+rVV10", "program": "The DFT code and BoltzTraP2 26.3.1", "known_error": "In our tests on 28 metals, its plasma frequencies missed the measured ones by 13% in the median and were mostly too high, most of all in the magnets Fe and FeSn, at 1.7 and 2.6 times the measured."}, "notes": ["BoltzTraP2 interpolated the bands from 694 irreducible k-points. The sums over the Fermi surface are at 300 K, without spin–orbit coupling. The plasma frequency is Drude's, unscreened. All electrons are taken to have one mean free path λ, which isn't calculated. Correlations that make electrons heavier are left out."], "values": {"plasma_frequency_eV": 1.42, "rms_fermi_velocity_1e5_m_per_s": 2.18, "resistivity_times_mean_free_path_1e-16_ohm_m2": 55.4, "lowest_plasma_frequency_eV": 1.05, "highest_plasma_frequency_eV": 1.62, "resistivity_times_mean_free_path_along_best_axis_1e-16_ohm_m2": 42.7, "resistivity_times_mean_free_path_along_worst_axis_1e-16_ohm_m2": 93.8}, "structure": {"cell": {"a": 6.712, "b": 8.517, "c": 8.551, "alpha": 107.48, "beta": 97.03, "gamma": 104.79}, "sites": [["Cu", "1a", 0, 0, 0], ["Sc", "2i", 0.0308, 0.7006, 0.9093], ["Sc", "2i", 0.1197, 0.0406, 0.7458], ["Sc", "2i", 0.3684, 0.1343, 0.1752], ["Br", "2i", 0.0888, 0.3695, 0.819], ["Br", "2i", 0.2042, 0.7332, 0.6428], ["Br", "2i", 0.2668, 0.0895, 0.462], ["Br", "2i", 0.358, 0.4551, 0.273], ["Br", "2i", 0.4534, 0.8166, 0.0925]], "relaxed_in": "r²SCAN+rVV10", "starting_structure": "a guess, made by putting other elements into another crystal's structure, and relaxing or resizing it with learned potentials"}, "ground_state": {"method": "r²SCAN+rVV10", "program": "dft", "energy_above_hull_meV_per_atom": 0, "magnetic_order": "none"}, "notes_on_the_results": {"notes": ["The plasma frequency is 1.62 eV at 22° from [1−1−1], 1.51 at 6° from [01−1] and 1.05 at 9° from [111], with a root mean square of 1.42. On their own k-mesh, these sums have 0.42 states per eV and atom at the Fermi level.", "The resistivity times λ is 42.7 × 10⁻¹⁶ Ω m² at 21° from a, 49.9 at 10° from [01−1] and 93.8 at 9° from [111], with a harmonic mean of 55.4.", "The remaining notes are on the crystal's structure and ground state.", "The ground state's Fermi level lies about 0.3 eV above a gap of about 0.4 eV, with 1 electron between them for every 17 atoms."]}, "run_times": {"this_property": ["r²SCAN+rVV10 single point with band energies, 5 runs (17 atoms, 120 k-points): from 46 s (bands at 91 k-points) to 87 s (bands at 320 k-points) on 16 vCPUs, summing to 5.4 min.", "BoltzTraP2, band interpolation and Boltzmann transport, 3 runs (17 atoms, 4 bands): from 2 s (91 irreducible k-points) to 2 s (694 irreducible k-points) on 4 vCPUs (Intel Xeon), summing to 6 s.", "Together these used 87 vCPU-minutes."]}}